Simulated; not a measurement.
{"formula": "CaTi4(AsO4)6", "space_group": "R-3", "property": "lattice thermal conductivity", "of": {"temperature_K": 300}, "method": {"name": "the phonons' Boltzmann equation with three-phonon, four-phonon and isotope scattering, and wave-like tunnelling between branches, on forces from r²SCAN", "program": "The DFT code, phono3py 4.13 and FourPhonon 1.3, with our own scripts for the force constants", "known_error": "In our test of r²SCAN near 300 K on 44 crystals that are bonded in three dimensions, it lay typically 13% above single crystals' measured values and 50% above polycrystals', and one in ten was off by a factor of 2."}, "notes": ["The crystal is taken as perfectly ordered, and any mixing of its elements on one kind of site, as in a solid solution, would usually lower the conductivity, and greatly if their masses differ widely.", "The conductivity is a mean over directions, for the perfect lattice as it is at 0 K, whether or not that survives to this temperature.", "The force constants were fitted to the forces in 48 randomly displaced supercells, with Born charges found by perturbation theory with r²SCAN.", "The strongest bonds set the cubic forces' share, which says little of a loosely held atom.", "The carriers' medians are weighted by the heat that each mode carries, and that of the free path needn't be the product of the other two. These medians follow whichever modes still carry the heat, so more scattering can raise them.", "Branches are counted from the lowest at each wavevector.", "The phonons' mesh has 225 wavevectors, and a listed mode's share of the heat is that of all its equivalent wavevectors together. The modes nearest Γ also stand for the longer waves that the mesh misses, so their shares, and those of the lowest frequencies, depend on the mesh. The four-phonon rates are sampled at random, so the lifetime and share of a mode that is scattered mostly that way can be far off.", "Tunnelling between branches is in the conductivity, and is left out of the shares of the heat and of the medians.", "An element's sites are numbered in the order in which the structure lists them.", "Wavevectors q are in the reciprocal axes of the conventional cell.", "The remaining notes are on the crystal's structure and ground state.", "In a wide-gap oxide of Ti, V, Nb, Ta, Mo or W, the gap in r²SCAN is typically 0 to 15% below the measured edge of absorption, by our tests."], "values": {"conductivity_W_per_m_K": 1.7, "conductivity_by_axis_W_per_m_K": {"a": 1.6, "b": 1.6, "c": 1.8}, "isotopically_pure_conductivity_W_per_m_K": 1.7, "conductivity_in_100_nm_grains_W_per_m_K": 1.5, "conductivity_by_axis_within_one_100_nm_grain_W_per_m_K": {"a": 1.5, "b": 1.5, "c": 1.6}, "frequency_below_which_heat_is_carried_in_100_nm_grains_cm-1": {"50%": 76, "90%": 286}, "percent_of_heat_by_the_lowest_three_branches_in_100_nm_grains": 45, "lattice_thermal_diffusivity_mm2_per_s": 0.79, "isochoric_heat_capacity_MJ_per_m3_K": 2.14, "heat_carriers": {"median_free_path_nm": 4.2, "median_speed_km_per_s": 2.4, "median_lifetime_ps": 2.4, "percent_of_heat_capacity_that_carries_half_the_heat": 0.96}, "frequency_below_which_heat_is_carried_cm-1": {"50%": 59, "90%": 262}, "percent_of_heat_by_frequency_cm-1": {"0 to 50": 45, "50 to 100": 19, "100 to 150": 12, "150 to 200": 9, "200 to 250": 5, "250 to 300": 3, "300 to 350": 2, "350 to 400": 2, "over 400": 4}, "percent_of_heat_by_branch": {"1": 18, "2": 18, "3": 17, "4": 3, "5": 3, "6": 2, "7 to 105": 39}, "modes_that_carry_the_most_heat": [{"branch": 3, "at": "q = (0, 0, 1/3)", "equivalent_wavevectors": 2, "frequency_cm-1": 31, "speed_km_per_s": 6.1, "lifetime_ps": 25, "percent_of_heat": 7.5}, {"branch": 1, "at": "q = (0, 1/5, 1/3)", "equivalent_wavevectors": 6, "frequency_cm-1": 31, "speed_km_per_s": 3.1, "lifetime_ps": 14, "percent_of_heat": 5.3}, {"branch": 2, "at": "q = (1/5, 0, 0)", "equivalent_wavevectors": 6, "frequency_cm-1": 32, "speed_km_per_s": 3.2, "lifetime_ps": 10, "percent_of_heat": 5.1}, {"branch": 1, "at": "q = (1/5, 0, 1/3)", "equivalent_wavevectors": 6, "frequency_cm-1": 33, "speed_km_per_s": 3.0, "lifetime_ps": 11, "percent_of_heat": 4.0}, {"branch": 2, "at": "q = (1/5, 0, 1/3)", "equivalent_wavevectors": 6, "frequency_cm-1": 35, "speed_km_per_s": 3.1, "lifetime_ps": 9.3, "percent_of_heat": 3.5}, {"branch": 3, "at": "q = (1/5, 0, 0)", "equivalent_wavevectors": 6, "frequency_cm-1": 46, "speed_km_per_s": 4.8, "lifetime_ps": 2.9, "percent_of_heat": 3.2}, {"branch": 2, "at": "q = (0, 1/5, 1/3)", "equivalent_wavevectors": 6, "frequency_cm-1": 33, "speed_km_per_s": 2.9, "lifetime_ps": 9.4, "percent_of_heat": 3.1}, {"branch": 1, "at": "q = (1/5, 0, 0)", "equivalent_wavevectors": 6, "frequency_cm-1": 31, "speed_km_per_s": 3.3, "lifetime_ps": 5.3, "percent_of_heat": 2.9}], "heat_capacity_weighted_anharmonic_linewidth_percent_of_frequency": 3.8, "cubic_forces_at_classical_thermal_displacements_percent_of_harmonic": 15, "four_phonon_percent_of_heat_carrying_phonons_scattering": 19, "tunnelling_percent_of_conductivity": 43}, "structure": {"cell": {"a": 8.62, "c": 22.641}, "sites": [["Ca", "3a", 0, 0, 0], ["Ti", "6c", 0, 0, 0.1452], ["Ti", "6c", 0, 0, 0.3578], ["As", "18f", 0.0049, 0.2836, 0.7474], ["O", "18f", -0.0027, 0.185, 0.8125], ["O", "18f", 0.0214, 0.1827, 0.0841], ["O", "18f", 0.0854, 0.2163, 0.4025], ["O", "18f", 0.09, 0.2122, 0.6943]], "relaxed_in": "r²SCAN", "starting_structure": "a guess, made by putting other elements into another crystal's structure, and relaxing or resizing it with learned potentials"}, "ground_state": {"method": "r²SCAN", "program": "dft", "energy_above_hull_meV_per_atom": 0, "magnetic_order": "none"}, "notes_on_the_results": {"notes": ["The conductivity would be 23% higher without four-phonon scattering, and unchanged in the relaxation-time approximation.", "Our own correction for the longest sound waves, which phono3py's mesh samples poorly, gives 6% of the conductivity.", "The grains' walls are taken to scatter every phonon. The conductivity in grains includes 0.72 W/(m K) of tunnelling, which was calculated again with the walls' scattering added to the modes' widths. The values by axis within one grain include tunnelling.", "Tunnelling isn't calculated again for the mean values without four-phonon scattering and with one isotope of each element, but is held at 0.72 W/(m K).", "By the fitted force constants, the lowest optical mode at Γ is 67 cm⁻¹, with 75% of its kinetic energy on O (34% on O4 and 23% on O3) and 25% on As; and the lowest mode of the waves that double the cell, at q = (0, 1/2, 1), is 39 cm⁻¹, with 60% of its kinetic energy on O (28% on O4 and 16% on O1), 20% on As and 14% on Ca. Under 40 cm⁻¹ the fit can be off by tens of cm⁻¹, and can hide a weak instability. A mode can be low because its atoms are heavy, so these shares needn't show which atom is held most loosely.", "A separate calculation of its harmonic spectrum, by frozen waves, found no imaginary mode at its own wavevectors."]}, "run_times": {"this_property": ["Drawing of randomly displaced supercells: 2 s on 4 vCPUs (AMD EPYC).", "r²SCAN single point, 52 runs: from 8 s (105 atoms, 4 k-points) to 91 s (175 atoms, 4 k-points) on 16 vCPUs, summing to 27 min.", "r²SCAN DFPT permittivity and Born charges with their ground state (35 atoms, 25 k-points, further k-points of its own for the field's response): 36 s on 16 vCPUs (Intel Xeon).", "phono3py and FourPhonon, phonon Boltzmann transport with three-phonon scattering and randomly sampled four-phonon processes, after a fit of force constants to given forces (35 atoms, 225 three-phonon q-points): 14 min on 16 vCPUs (AMD EPYC).", "Together these used 11 vCPU-hours."]}}